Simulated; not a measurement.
{"property": "how strain changes a point defect's energies", "host": "silicon", "formula": "Si", "defect": "Al on a site of Si paired with Sn on a site of Si", "symbol": "Al_Si–Sn_Si", "method": "Plane-wave PAW DFT, in a supercell of 256 sites with one k-point away from Γ, Gaussian smearing of 0.01 eV and no symmetry, at 0 K and without vibrations, dispersion or spin–orbit coupling. Each charge starts from its own lowest site, structure and spin, which a search of many sites, rebonded shapes and random moves had found in r²SCAN and HSE06, without strain and with an older build. HSE06 relaxed the atoms to 0.005 eV/Å without strain, and to 0.01 at each strain of the series. DD-r²SCAN and r²SCAN each moved the atoms again, without strain. Each method has its own lattice and elastic constants, and its cutoff's middle is 390 eV in HSE06, 450 eV in DD-r²SCAN and 450 eV in r²SCAN. DD-r²SCAN is a dielectric-dependent global hybrid on r²SCAN, whose 8.5% of exact exchange is the inverse of r²SCAN's optical permittivity. G₀W₀ gives only the slope of the host's gap, on r²SCAN's orbitals and lattice and among 6×6×6 k-points, and warned that its gap or screening isn't converged. Each relaxed cell was searched for lower electronic states, with an open shell's net spin held. A strained one starts from the unstrained structure and magnetic order, so another form may come lower under strain. Dipoles come from the stress less the perfect supercell's, averaged over the defect's own symmetry. Charged formation energies have Kumagai and Oba's correction, with r²SCAN's static permittivity and its slope in the strain. Their dipoles take the band edge's own slope, in place of the program's estimated offset.", "known_error": "Against measurements, and as a share of their mean size, HSE06 missed the volumes of 12 dopants in Si, Ge, GaAs and diamond by 20% on average, the pressure shifts of 16 levels in Si, Ge, GaAs and InP by 19%, and the traceless dipoles of 6 defects in Si and diamond by 26%, with every clear sign right. Most of those levels' shifts are largely the band's own. No other host was checked, and so no oxide or nitride.", "definitions": "Strain and stress are positive in tension. The conventional cell's a lies along x and its b in the plane of x and y, and tensors are listed as xx, yy, zz, yz, xz and xy. The elastic dipole is minus the formation energy's slope in the strain, with the atoms' chemical potentials fixed. The relaxation volume is that energy's slope in the pressure, where 1 Å³ is 6.24 meV/GPa. It's the crystal's change of volume at a fixed number of sites. An atom's listed neighbours are only its nearest, and may leave out bonds that are over about a tenth longer. A charged defect's values depend on where its electrons go, and have the Fermi level tied to the valence band's top unless they name the conduction band. Where a strain splits either edge, dipoles and slopes take its mean, while the series takes the highest valence state and the lowest conduction one. Under biaxial strain the crystal is a film on the named plane with a free face, and under uniaxial stress a bar along the named direction with free sides, both by linear elasticity. Slopes are for the printed orientation under each equivalent plane or direction. The series takes at each sign the one that lowers the energy most, as if the defect could turn. Each charge is oriented and turned by itself, so the difference of two charges' printed slopes needn't be a level's.", "notes": ["At the charge -1: In the search this pair lay above its separated parts at every Fermi level, so it isn't bound, and would last only while they can't move."], "host_crystal": {"space_group": "Fd-3m", "a_b_c_Å": {"HSE06": [5.439, 5.439, 5.439], "DD-r²SCAN": [5.438, 5.438, 5.438], "r²SCAN": [5.444, 5.444, 5.444]}, "volume_per_atom_Å3": {"HSE06": 20.11, "DD-r²SCAN": 20.1, "r²SCAN": 20.17}, "bulk_modulus_GPa": {"HSE06": 98, "DD-r²SCAN": 99, "r²SCAN": 97}, "elastic_constants_in_HSE06_GPa": {"C11": 169, "C12": 63, "C44": 81}, "band_gap_eV": {"HSE06": 1.14, "DD-r²SCAN": 1.13, "r²SCAN": 0.77}, "gap_under_pressure_meV_per_GPa": {"HSE06": -17.8, "DD-r²SCAN": -17.0, "r²SCAN": -17.7, "G₀W₀": -15.4}, "dipole_to_add_per_unit_charge_for_the_conduction_band_in_HSE06_eV": [-1.7, -1.7, -1.7, 0.0, 0.0, 0.0]}, "states": [{"charge": 0, "net_spin_μB": 1, "structure_in_HSE06": {"point_group_within_0.04_Å": "3m", "in_words": "One Sn has 3 Si at 2.53 Å and 1 Al at 2.70 Å, and lies on a site of Si, which in the perfect crystal has 4 neighbours at a mean 2.35 Å. One Al has 3 Si at 2.40 Å and 1 Sn at 2.70 Å, and lies 0.28 Å from a site of Si, which in the perfect crystal has 4 neighbours at a mean 2.35 Å. The largest moments, in μB, are 0.23 on Sn and 0.12 on Al.", "nearest_atoms_Å": ["Al -0.78 0.78 0.78", "Sn 0.78 -0.78 -0.78", "Si 0.83 2.03 2.03", "Si -2.03 2.03 -0.83", "Si -2.03 -0.83 2.03", "Si -0.75 -2.20 -2.20", "Si 2.20 0.75 -2.20", "Si 2.20 -2.20 0.75"]}, "Bader_charges_and_volumes_in_HSE06": "Sn -0.11 e and 28.8 Å³; Al +1.83 e and 8.7 Å³", "elastic_dipole_eV": {"HSE06": [10.2, 10.2, 10.2, -2.7, 2.7, 2.7], "DD-r²SCAN": [10.3, 10.3, 10.3, -2.7, 2.7, 2.7], "r²SCAN": [10.1, 10.1, 10.1, -2.7, 2.7, 2.7]}, "relaxation_volume_Å3": {"HSE06": 16.7, "DD-r²SCAN": 16.6, "r²SCAN": 16.7}, "slopes_of_the_formation_energy": {"meV_per_%_of_biaxial_strain": {"(0 0 1), (0 1 0), (1 0 0)": {"HSE06": -128, "DD-r²SCAN": -130, "r²SCAN": -128}}, "meV_per_%_of_strain_under_uniaxial_stress": {"[1 1 0], [1 0 1], [0 1 -1]": {"HSE06": -89, "DD-r²SCAN": -90, "r²SCAN": -89}, "[1 -1 0], [1 0 -1], [0 1 1]": {"HSE06": -31, "DD-r²SCAN": -32, "r²SCAN": -31}}}}, {"charge": -1, "net_spin_μB": 0, "structure_in_HSE06": {"point_group_within_0.04_Å": "3m", "in_words": "One Sn has 3 Si at 2.52 Å and 1 Al at 2.57 Å, and lies on a site of Si, which in the perfect crystal has 4 neighbours at a mean 2.35 Å. One Al has 3 Si at 2.40 Å and 1 Sn at 2.57 Å, and lies 0.22 Å from a site of Si, which in the perfect crystal has 4 neighbours at a mean 2.35 Å.", "nearest_atoms_Å": ["Al -0.74 0.74 0.74", "Sn 0.74 -0.74 -0.74", "Si 0.79 2.04 2.04", "Si -2.04 2.04 -0.79", "Si -2.04 -0.79 2.04", "Si -0.70 -2.21 -2.21", "Si 2.21 0.70 -2.21", "Si 2.21 -2.21 0.70"]}, "Bader_charges_and_volumes_in_HSE06": "Sn -0.28 e and 29.1 Å³; Al +1.91 e and 7.8 Å³", "elastic_dipole_eV": {"HSE06": [10.1, 10.1, 10.1, -0.2, 0.2, 0.2], "DD-r²SCAN": [10.2, 10.2, 10.2, -0.2, 0.2, 0.2], "r²SCAN": [10.0, 10.0, 10.0, -0.2, 0.2, 0.2]}, "relaxation_volume_Å3": {"HSE06": 16.5, "DD-r²SCAN": 16.4, "r²SCAN": 16.5}, "relaxation_volume_with_the_Fermi_level_at_the_conduction_band_Å3": {"HSE06": 19.3, "DD-r²SCAN": 19.2, "r²SCAN": 19.4}, "slopes_of_the_formation_energy": {"meV_per_%_of_biaxial_strain": {"(0 0 1), (0 1 0), (1 0 0)": {"HSE06": -127, "DD-r²SCAN": -129, "r²SCAN": -127}}, "meV_per_%_of_strain_under_uniaxial_stress": {"[1 1 0], [1 0 1], [0 1 -1]": {"HSE06": -62, "DD-r²SCAN": -63, "r²SCAN": -62}, "[1 -1 0], [1 0 -1], [0 1 1]": {"HSE06": -57, "DD-r²SCAN": -58, "r²SCAN": -57}}}}], "levels": [{"transition": "(0/-1)", "above_the_valence_band_eV": {"HSE06": 0.21, "DD-r²SCAN": 0.21, "r²SCAN": 0.08}, "growth_of_its_distance_from_the_valence_band_meV_per_GPa": {"HSE06": -1, "DD-r²SCAN": -1, "r²SCAN": -1}, "growth_of_its_distance_from_the_conduction_band_meV_per_GPa": {"HSE06": -16, "DD-r²SCAN": -16, "r²SCAN": -17}}], "agreement_of_the_methods": "Each of the defect's volumes and slopes has 3 methods. Of the 10 that aren't close to zero, they agree on every sign, and their range is a median 2% of the largest size.", "series_in_HSE06": {"hydrostatic_pressure": {"volume_change_%": [-1.5, 0.0, 1.5], "pressure_GPa": [1.52, 0.0, -1.42], "band_gap_eV": [1.109, 1.136, 1.162], "charge_0": {"change_in_formation_energy_meV": [155, 0, -152], "mean_distance_from_Sn_to_its_3_nearest_Si_Å": [2.515, 2.526, 2.536], "mean_distance_from_Al_to_its_3_nearest_Si_Å": [2.383, 2.395, 2.406]}, "charge_-1": {"change_in_formation_energy_meV": [153, 0, -150], "mean_distance_from_Sn_to_its_3_nearest_Si_Å": [2.513, 2.523, 2.534], "mean_distance_from_Al_to_its_3_nearest_Si_Å": [2.384, 2.395, 2.406]}, "(0/-1)_above_the_valence_band_eV": [0.208, 0.21, 0.212]}, "biaxial_strain_on_(0 0 1)_unless_another_is_named": {"strain_%": [-2.0, -1.0, 0.0, 1.0, 2.0], "stress_GPa": [-3.92, -1.9, 0.0, 1.8, 3.49], "volume_change_per_unit_strain": 1.26, "band_gap_eV": [0.89, 1.015, 1.136, 0.965, 0.799], "rise_of_the_valence_top_beyond_its_mean_slope_meV": [97, 46, 0, 86, 169], "what_spin–orbit_coupling_would_add_to_that_rise_meV": [0, 0, 0, -14, -16], "charge_0": {"change_in_formation_energy_meV": [203, 115, 0, -140, -297], "mean_distance_from_Sn_to_its_3_nearest_Si_Å": [2.512, 2.518, 2.526, 2.535, 2.546], "mean_distance_from_Al_to_its_3_nearest_Si_Å": [2.38, 2.386, 2.395, 2.405, 2.416]}, "charge_-1": {"change_in_formation_energy_meV": [154, 80, 0, -214, -426], "mean_distance_from_Sn_to_its_3_nearest_Si_Å": [2.506, 2.515, 2.523, 2.533, 2.542], "mean_distance_from_Al_to_its_3_nearest_Si_Å": [2.377, 2.386, 2.395, 2.405, 2.415]}, "(0/-1)_above_the_valence_band_eV": [0.161, 0.176, 0.21, 0.137, 0.081]}, "uniaxial_stress_along_[1 1 0]_unless_another_is_named": {"strain_%": [-1.0, 0.0, 1.0], "stress_GPa": [-1.76, 0.0, 1.7], "volume_change_per_unit_strain": 0.59, "band_gap_eV": [1.027, 1.136, 1.048], "rise_of_the_valence_top_beyond_its_mean_slope_meV": [74, 0, 40], "what_spin–orbit_coupling_would_add_to_that_rise_meV": [-13, 0, -5], "charge_0": {"direction": ["[1 -1 0]", null, "[1 1 0]"], "change_in_formation_energy_meV": [19, 0, -89], "mean_distance_from_Sn_to_its_3_nearest_Si_Å": [2.524, 2.526, 2.531], "mean_distance_from_Al_to_its_3_nearest_Si_Å": [2.393, 2.395, 2.401]}, "charge_-1": {"direction": ["[1 -1 0]", null, "[1 1 0]"], "change_in_formation_energy_meV": [-18, 0, -102], "mean_distance_from_Sn_to_its_3_nearest_Si_Å": [2.52, 2.523, 2.529], "mean_distance_from_Al_to_its_3_nearest_Si_Å": [2.392, 2.395, 2.401]}, "(0/-1)_above_the_valence_band_eV": [0.174, 0.21, 0.197]}}, "run_times": ["HSE06 relaxation and search for lower states of the perfect supercell, in the DFT code (256 atoms): 30 s on one H200.", "HSE06 relaxation and search for lower states, in the DFT code, 2 runs (256 atoms): 37 to 43 s each on one H100.", "HSE06 relaxations and searches for lower states under strain of the perfect supercell, in the DFT code, 2 runs (256 atoms): 59 to 105 s each on one H100.", "HSE06 relaxations and searches for lower states under strain of the perfect supercell, in the DFT code, 2 runs (256 atoms): 61 to 65 s each on one H200.", "HSE06 relaxations and searches for lower states under strain, in the DFT code, 2 runs (256 atoms): 267 to 273 s each on one H100.", "DD-r²SCAN relaxation and search for lower states of the perfect supercell, in the DFT code (256 atoms): 47 s on one H200.", "DD-r²SCAN relaxation and search for lower states, in the DFT code, 2 runs (256 atoms): 66 to 69 s each on one H100.", "r²SCAN relaxation and search for lower states of the perfect supercell, in the DFT code (256 atoms): 158 s on 16 vCPUs (AMD EPYC).", "r²SCAN relaxation and search for lower states, in the DFT code, 2 runs (256 atoms): 253 to 285 s each on 16 vCPUs (AMD EPYC, Intel Xeon)."]}